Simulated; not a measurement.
{"formula": "Fr2AgSbCl6", "space_group": "Fm-3m", "property": "effective masses", "method": {"name": "r²SCAN+rVV10 without spin–orbit coupling or phonons, as the bare bands' conductivity masses, averaged over each edge's carriers at 300 K", "program": "The DFT code and BoltzTraP2 26.3.1", "known_error": "In our tests against HSE06 with spin–orbit coupling, r²SCAN's mean masses were 8% off for the electrons of 12 semiconductors and 13% off for the holes of nine, which were mostly too light."}, "notes": ["The distance to the next band is the least at one k-point, among the states within 0.1 eV of the edge.", "Spin–orbit coupling on its heavy atoms can change the masses markedly.", "The remaining notes are on the crystal's structure and ground state.", "Nearly all the compounds of Fr from which the hull is built are copies of like elements' compounds, so a missing competing phase is likelier than usual.", "r²SCAN+rVV10 puts Cu's and Ag's filled d levels too high, so such a compound's gap is typically 1 to 2 eV too narrow, and can close."], "structure": {"cell": {"a": 10.664}, "sites": [["Fr", "8c", 0.25, 0.25, 0.25], ["Ag", "4a", 0, 0, 0], ["Sb", "4b", 0.5, 0.5, 0.5], ["Cl", "24e", 0.2516, 0, 0]], "relaxed_in": "r²SCAN+rVV10", "starting_structure": "a guess, made by putting other elements into another crystal's structure, with its cell estimated from like compounds, by learned potentials and a fit to DFT's volumes"}, "values": {"electron_mass_mₑ": 0.37, "electron_density_of_states_mass_mₑ": 0.93, "effective_density_of_conduction_states_at_300_K_per_cm3": 2.2e+19, "conduction_bottom_at": "L", "distance_to_the_next_conduction_band_eV": 1.85, "hole_mass_mₑ": 0.43, "hole_density_of_states_mass_mₑ": 1.2, "effective_density_of_valence_states_at_300_K_per_cm3": 3.1e+19, "valence_top_at": "X", "distance_to_the_next_valence_band_eV": 1.15}, "ground_state": {"method": "r²SCAN+rVV10", "program": "dft", "energy_above_hull_meV_per_atom": 0, "magnetic_order": "none"}, "run_times": {"this_property": ["r²SCAN+rVV10 single point with band energies (10 atoms, 3×3×3 k-mesh, bands at 16 k-points): 21 s on 4 vCPUs (Intel Xeon).", "r²SCAN+rVV10 single point with band energies, 5 runs (10 atoms, 3×3×3 k-mesh): from 24 s (bands at 87 k-points) to 40 s (bands at 320 k-points) on 16 vCPUs (Intel Xeon), summing to 2.4 min.", "BoltzTraP2, band interpolation and Boltzmann transport (10 atoms, 2 bands, 372 irreducible k-points): 9 s on 4 vCPUs (AMD EPYC).", "Together these used 41 vCPU-minutes."]}}